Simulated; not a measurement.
{"series": "added Br (1/2 for each (1×1) cell), on bare (100) faces of the class: metallic nitride", "what_changes": "the material, and with it the slab's cell and thickness", "about": "These values are gathered from the members' own records, and the series may have further members that aren't given here. A pair of members is compared in the methods that have both. The methods disagree on it if two put it in opposite orders, each by more than any stated margin, and it's otherwise too close to tell if one is within that margin. Signs are counted likewise. A percentage is null where the mean size is within the margin. Agreement between methods doesn't show that they're right.", "quantities": [{"quantity": "the mean energy of 1/2 Br₂(g) → Br(surface), in eV", "methods_and_checks": ["r²SCAN+rVV10, on the lowest structures that a search on learned potentials and DFT's relaxations found. A mean or a change counts from the starting surface. RPBE and rev-vdW-DF2 are single points on the r²SCAN+rVV10 structures and lattice, and of those only rev-vdW-DF2 has dispersion. The cell keeps the untreated lattice, so a modified layer can be strained. Energies have no zero-point, thermal or spin–orbit terms, and none is a barrier. These values haven't been checked against measurements."], "members": [{"member": "bare HfN(100), at 4.9 per nm²", "note": "The added atoms lie on the surface, and break none of its back bonds. Its own record lists a doubt.", "r²SCAN+rVV10": -3.27, "RPBE": -2.55, "rev-vdW-DF2": -2.87}, {"member": "bare NbN(100), at 5.2 per nm²", "note": "The added atoms lie on the surface, and break none of its back bonds.", "r²SCAN+rVV10": -2.33, "RPBE": -1.62, "rev-vdW-DF2": -2.05}, {"member": "bare TiN(100), at 5.6 per nm²", "note": "The added atoms lie on the surface, and break none of its back bonds.", "r²SCAN+rVV10": -2.28, "RPBE": -1.59, "rev-vdW-DF2": -1.98}, {"member": "bare VN(100), at 6.0 per nm²", "note": "Back bonds broken in the cell: 3. Added atoms that lie beneath a neighbour: 0. Atoms other than H, N, O, S and halogens that lie over 1.2 Å from the starting places that they best match: 1 V (up to 1.6 Å). Its own record lists a doubt.", "r²SCAN+rVV10": -1.72, "RPBE": -0.91, "rev-vdW-DF2": -1.25}, {"member": "bare ZrN(100), at 4.8 per nm²", "note": "The added atoms lie on the surface, and break none of its back bonds.", "r²SCAN+rVV10": -2.96, "RPBE": -2.26, "rev-vdW-DF2": -2.6}], "agreement": {"margin": 0.03, "all methods": {"on_each_member's_sign": {"agree": 5, "disagree": 0}, "on_each_pair's_order": {"agree": 9, "disagree": 0, "too_close_to_tell": 1}}, "RPBE against r²SCAN+rVV10": {"on_each_member's_sign": {"agree": 5, "disagree": 0}, "on_each_pair's_order": {"agree": 9, "disagree": 0, "too_close_to_tell": 1}, "mean_difference": 0.726, "mean_absolute_difference_as_percent_of_the_mean_size": 28.9, "mean_absolute_difference_in_changes_between_members_as_percent_of_their_mean_size": 6.9}, "rev-vdW-DF2 against r²SCAN+rVV10": {"on_each_member's_sign": {"agree": 5, "disagree": 0}, "on_each_pair's_order": {"agree": 10, "disagree": 0}, "mean_difference": 0.362, "mean_absolute_difference_as_percent_of_the_mean_size": 14.4, "mean_absolute_difference_in_changes_between_members_as_percent_of_their_mean_size": 12.7}}}, {"quantity": "the change of the work function, in eV", "methods_and_checks": [{"for": ["bare HfN(100), at 4.9 per nm²", "bare NbN(100), at 5.2 per nm²", "bare TiN(100), at 5.6 per nm²", "bare ZrN(100), at 4.8 per nm²"], "about": "r²SCAN+rVV10, on the lowest structures that a search on learned potentials and DFT's relaxations found. A mean or a change counts from the starting surface. RPBE and rev-vdW-DF2 are single points on the r²SCAN+rVV10 structures and lattice, and of those only rev-vdW-DF2 has dispersion. The cell keeps the untreated lattice, so a modified layer can be strained. Energies have no zero-point, thermal or spin–orbit terms, and none is a barrier. These values haven't been checked against measurements."}, {"for": ["bare VN(100), at 6.0 per nm²"], "about": "r²SCAN+rVV10, on the lowest structures that a search on learned potentials and DFT's relaxations found. A mean or a change counts from the starting surface. RPBE and rev-vdW-DF2 are single points on the r²SCAN+rVV10 structures and lattice, and of those only rev-vdW-DF2 has dispersion. The cell keeps the untreated lattice, so a modified layer can be strained. Energies have no zero-point, thermal or spin–orbit terms, and none is a barrier. These values haven't been checked against measurements. A rebuilt layer's shift of levels depends on the structure that its search ended in, which all the methods share. In 76 such layers a second search moved it by a mean 22% (0.24 eV) in r²SCAN+rVV10, and by up to 2 eV, with a change of sign. It moved 78 plain overlayers' shifts by a mean 4%, and seven of those by 0.05 to 0.5 eV."}], "members": [{"member": "bare HfN(100), at 4.9 per nm²", "note": "Its own record lists a doubt.", "r²SCAN+rVV10": 2.77, "RPBE": 2.84, "rev-vdW-DF2": 2.52}, {"member": "bare NbN(100), at 5.2 per nm²", "r²SCAN+rVV10": 2.76, "RPBE": 2.67, "rev-vdW-DF2": 2.39}, {"member": "bare TiN(100), at 5.6 per nm²", "r²SCAN+rVV10": 2.99, "RPBE": 2.92, "rev-vdW-DF2": 2.64}, {"member": "bare VN(100), at 6.0 per nm²", "note": "Its own record lists a doubt.", "r²SCAN+rVV10": 2.33, "RPBE": 1.9, "rev-vdW-DF2": 1.61}, {"member": "bare ZrN(100), at 4.8 per nm²", "r²SCAN+rVV10": 3.21, "RPBE": 3.21, "rev-vdW-DF2": 2.89}], "agreement": {"margin": 0.03, "all methods": {"on_each_member's_sign": {"agree": 5, "disagree": 0}, "on_each_pair's_order": {"agree": 9, "disagree": 0, "too_close_to_tell": 1}}, "RPBE against r²SCAN+rVV10": {"on_each_member's_sign": {"agree": 5, "disagree": 0}, "on_each_pair's_order": {"agree": 9, "disagree": 0, "too_close_to_tell": 1}, "mean_difference": -0.104, "mean_absolute_difference_as_percent_of_the_mean_size": 4.7, "mean_absolute_difference_in_changes_between_members_as_percent_of_their_mean_size": 54.8}, "rev-vdW-DF2 against r²SCAN+rVV10": {"on_each_member's_sign": {"agree": 5, "disagree": 0}, "on_each_pair's_order": {"agree": 9, "disagree": 0, "too_close_to_tell": 1}, "mean_difference": -0.402, "mean_absolute_difference_as_percent_of_the_mean_size": 14.3, "mean_absolute_difference_in_changes_between_members_as_percent_of_their_mean_size": 49.7}}}]}